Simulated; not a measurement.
{"material": "I4₁/amd YSi₂(001) on P-3m1 BaMg₂As₂(10-11)", "family": "metals on semiconductors and insulators", "design": {"substrate": "BaMg2As2", "film": "YSi2", "fit": 1}, "method": "One abrupt interface between two stoichiometric slabs in vacuum, at 0 K, with the film strained to the substrate. Indices are on the axes of each space group's standard setting. Each crystal was relaxed beforehand in r²SCAN+rVV10 in VASP. The learned potential PET-MAD ranked its faces and endings, and with D3 chose the arrangement, and but for magnetic metals and some other magnets set the film's thinning and inner displacements and each slab's far face, which DFT holds as they are. r²SCAN+rVV10 in our DFT code (PAW, 480 eV, dipole correction) relaxed up to 6 Å on each side of the interface, and the same atoms of each slab alone, for up to three pairs of endings. The values are those of the pair with the highest work of separation less the cost of its two cuts, which is the potential's less what the bare slabs gain in DFT. Band edges are those of the unstrained bulk crystals in HSE06, plus any spin–orbit shift from r²SCAN in VASP, lined up by the atoms' potentials in each slab's middle, and followed to the interface along any field there.", "check_against_measurements": {"summary": "The barriers were compared with published measurements on 249 pairs, whatever face was measured and with a pair's two barriers related by its measured gap, and were 0.45 eV off for electrons and 0.53 for holes (root mean square), with the largest misses on wide gaps. Their differences between two substrates under one metal beat predicting none, though for electrons only narrowly without the gaps of over 5 eV, but those between two metals on one substrate didn't: they were 0.44 eV off against 0.38, though 70% of those measured at 0.2 eV or more had the right sign. The works were compared with those of 62 pairs, mostly from liquid drops on ceramics or glass and then raised by 28% (the median by which the solid metals' calculated surface energies exceed their liquids' measured surface tensions), and were 0.76 J/m² too high on average, most of all on nitrides, SiC and diamond, and their differences were worse than predicting none (1.04 against 0.54 J/m²). The dipole is unchecked. Where two metals' barriers were calculated to differ by 0.65 eV or more, the measured difference was typically a third of that, so a ranking of metals is the calculation's, and may not hold in real contacts. The 25 electron barriers that were calculated at 0.6 eV or less, with 1.5 eV or more for holes, were 0.5 eV too low on average. About a fifth of the library was added after this comparison: most of its magnets, ordered alloys and semimetals, every crystal of over 24 atoms, and those with Pr, Nd or a noble gas. Eleven electron barriers with those metals, seven of them Cr's, were then 0.77 eV off, or 0.43 without Cr on BN, which was 2.2 eV too low. Three more were stopped unfinished.", "properties": {"electron barrier": {"bar": "missed, with an error in a change of substrate of 0.63 eV, against a bar of 0.40 and 1.31 for predicting no change", "least_change_taken_as_resolved": "0.65 eV"}, "hole barrier": {"bar": "missed, with an error in a change of substrate of 0.80 eV, against a bar of 0.40 and 1.71 for predicting no change", "least_change_taken_as_resolved": "0.8 eV"}}, "failed": {"a barrier's change between two metals on one substrate": "an error of 0.44 eV, against a bar of 0.40 and 0.38 for predicting no change", "work of separation": "an error in a change of 1.04 J/m², against a bar of 0.45 and 0.54 for predicting no change"}}, "known_limit": "Against measurements of liquid metals on crystals with a gap, this method's works of separation did worse than predicting no change. They are those of ideal, clean faces, and can be many times the measured ones, above all on diamond, SiC and nitrides.", "warnings": ["Nothing tests how far the two crystals would react in time, or whether this interface could be grown. Other faces, endings or oxygen contents can give very different values."], "caution": "Some of these results are doubtful; see the notes after them.", "substrate": {"formula": "BaMg2As2", "space_group": "P-3m1", "lattice_lengths_A": [4.468, 4.468, 7.729], "face": "(10-11)", "cells_in_the_ending": 1, "outer_planes_before_relaxing": "Mg, BaAs at 0.9 Å, As at 1.2 Å, Mg at 2.0 Å", "on_the_relaxed_bare_face": "each element's outermost atom lies at a depth of 0.0 Å for Mg, 0.4 Å for As and 0.5 Å for Ba", "hse06_gap_eV": 1.57, "r2scan_rvv10_gap_without_spin_orbit_coupling_eV": 1.4, "spin_orbit_coupling_included": true, "bare_ionisation_energy_eV": 3.91, "bare_electron_affinity_eV": 2.34}, "film": {"formula": "YSi2", "space_group": "I4_1/amd", "lattice_lengths_A": [3.953, 3.953, 14.593], "face": "(001)", "cells_in_the_ending": 1, "outer_planes_before_relaxing": "Si, Y at 1.2 Å, Si at 2.4 Å", "on_the_relaxed_bare_face": "each element's outermost atom lies at a depth of 0.0 Å for Si and 1.1 Å for Y", "note": "The lattice lengths are the unstrained crystal's, and the bare levels the strained film's.", "bare_work_function_eV": 4.52}, "fit": "10 cells of YSi₂(001) on 4 of BaMg₂As₂(10-11), with [2-10] along [1-210], in 154.5 Å² and 260 atoms; the film is strained by +1.1% and −2.2% in the plane and +0.9% along its normal", "values": {"electron_barrier_eV": 0.8, "hole_barrier_eV": 0.77, "work_of_separation_J_per_m2": 0.8, "shortest_distance_across_A": 2.4, "interface_dipole_eV": 1.39}, "standard_errors": {}, "definitions": {"electron_barrier_eV": "The substrate's conduction edge less the Fermi level.", "hole_barrier_eV": "The Fermi level less the substrate's valence edge.", "work_of_separation_J_per_m2": "The energy to part the interface into two relaxed slabs, with the film still strained.", "shortest_distance_across_A": "The shortest distance between an atom of the substrate and one of the film.", "interface_dipole_eV": "How far joining raises the film's levels against the substrate's, from where a common vacuum level puts them."}, "search": ["the learned potential PET-MAD, with D3's dispersion, relaxed 32 placings, and has a work of separation of 0.78 J/m² for this one", "BaMg₂As₂ ends, before relaxing and in one cell of its face, in Mg, BaAs at 0.9 Å, As at 1.2 Å, Mg at 2.0 Å", "YSi₂ ends, before relaxing and in one cell of its face, in Si, Y at 1.2 Å, Si at 2.4 Å"], "other_endings": [], "bonding": "shortest distance across 2.40 Å (Si–As, the film's atom first); contacts within 1.17 times their covalent radii and 0.7 Å of both atoms' shortest: Si–As 1.3 per nm² at 2.40–2.48 Å, Si–Mg 3.2 per nm² at 2.57–2.84 Å, Y–As 1.3 per nm² at 3.02–3.07 Å, Si–Ba 1.9 per nm² at 3.21–3.68 Å, Y–Mg 1.9 per nm² at 3.42–3.48 Å, Y–Ba 0.6 per nm² at 3.99 Å", "structure": {"cell_A": [[-8.936, 0.0, 0.0], [0.0, -17.287, 0.0], [0.0, 0.0, 50.4]], "symbols": "Mg As Ba As Mg Mg As Ba As Mg Mg As Ba As Mg Mg As Ba As Mg Mg As Ba As Mg Mg As Ba As Mg Mg As Ba As Mg Mg As Ba As Mg Mg As Ba As Mg Mg As Ba As Mg Mg As Ba As Mg Mg As Ba As Mg Mg As Ba As Mg Mg As Ba As Mg Mg As Ba As Mg Mg As Ba As Mg Mg As Ba As Mg Mg As Ba As Mg Mg As Ba As Mg Mg As Ba As Mg Mg As Ba As Mg Mg As Ba As Mg Mg As Ba As Mg Mg As Ba As Mg Mg As Ba As Mg Mg As Ba As Mg Mg As Ba As Mg Mg As Ba As Mg Si Y Si Si Y Si Si Y Si Si Y Si Si Y Si Si Y Si Si Y Si Si Y Si Si Y Si Si Y Si Si Y Si Si Y Si Si Y Si Si Y Si Si Y Si Si Y Si Si Y Si Si Y Si Si Y Si Si Y Si Si Y Si Si Y Si Si Y Si Si Y Si Si Y Si Si Y Si Si Y Si Si Y Si Si Y Si Si Y Si Si Y Si Si Y Si Si Y Si Si Y Si Si Y Si Si Y Si Si Y Si Si Y Si Si Y Si Si Y Si", "substrate_atoms": 140, "positions_from_the_learned_potential_A": [[-6.7, -5.52, 6.55], [-4.47, -4.24, 6.94], [-6.7, -1.72, 7.07], [-6.7, -7.96, 7.41], [-4.47, -6.72, 8.26], [-4.47, -3.8, 9.61], [-6.7, -2.49, 10.38], [-4.47, -0.03, 10.64], [-4.47, -6.19, 10.88], [-6.7, -4.9, 11.63], [-6.7, -2.05, 13.09], [-4.47, -0.76, 13.88], [-4.47, -6.93, 14.09], [-6.7, -4.46, 14.29], [-4.47, -3.17, 15.09], [-4.47, -0.32, 16.55], [-4.47, -7.67, 17.34], [-6.7, -5.2, 17.55], [-4.47, -2.73, 17.75], [-6.7, -1.43, 18.55], [-4.47, -7.23, 20.01], [-6.7, -5.94, 20.8], [-4.47, -3.46, 21.01], [-6.7, -0.99, 21.21], [-6.7, -8.35, 22.01], [-6.7, -5.49, 23.47], [-4.48, -4.18, 24.21], [-6.71, -1.71, 24.5], [-6.71, -7.91, 24.68], [-4.45, -6.65, 25.38], [-4.49, -3.77, 26.81], [-6.7, -2.4, 27.9], [-6.63, -8.69, 28.03], [-4.44, -6.2, 27.94], [-6.66, -4.97, 28.5], [-2.24, -5.52, 6.55], [-0.0, -4.24, 6.94], [-2.24, -1.72, 7.07], [-2.24, -7.96, 7.41], [-0.0, -6.72, 8.26], [-0.0, -3.8, 9.61], [-2.24, -2.49, 10.38], [-0.0, -0.03, 10.64], [-0.0, -6.19, 10.88], [-2.23, -4.9, 11.63], [-2.23, -2.05, 13.09], [-8.94, -0.76, 13.88], [-8.94, -6.93, 14.09], [-2.23, -4.46, 14.29], [-8.94, -3.17, 15.09], [-0.0, -0.32, 16.55], [-8.94, -7.67, 17.34], [-2.23, -5.2, 17.55], [-0.0, -2.73, 17.75], [-2.23, -1.43, 18.55], [-0.0, -7.23, 20.01], [-2.23, -5.94, 20.8], [-8.94, -3.46, 21.01], [-2.23, -0.99, 21.21], [-2.23, -8.35, 22.01], [-2.23, -5.49, 23.47], [-8.94, -4.19, 24.28], [-2.25, -1.71, 24.41], [-2.21, -7.91, 24.69], [-0.0, -6.63, 25.47], [-8.92, -3.72, 26.91], [-2.28, -2.48, 27.54], [-2.17, -8.69, 28.2], [-0.03, -6.09, 28.13], [-2.33, -4.92, 28.89], [-4.47, -14.16, 6.55], [-2.23, -12.88, 6.94], [-4.47, -10.37, 7.07], [-4.47, -16.6, 7.41], [-2.24, -15.37, 8.26], [-2.23, -12.44, 9.61], [-4.47, -11.14, 10.38], [-2.24, -8.67, 10.64], [-2.24, -14.83, 10.88], [-4.47, -13.54, 11.63], [-4.47, -10.69, 13.09], [-2.23, -9.4, 13.88], [-2.23, -15.57, 14.09], [-4.47, -13.1, 14.29], [-2.23, -11.81, 15.09], [-2.23, -8.96, 16.55], [-2.23, -16.31, 17.34], [-4.47, -13.84, 17.55], [-2.23, -11.37, 17.75], [-4.47, -10.08, 18.55], [-2.23, -15.87, 20.01], [-4.47, -14.58, 20.8], [-2.23, -12.11, 21.01], [-4.47, -9.64, 21.21], [-4.47, -16.99, 22.01], [-4.47, -14.14, 23.47], [-2.23, -12.86, 24.23], [-4.45, -10.35, 24.46], [-4.46, -16.57, 24.69], [-2.24, -15.27, 25.42], [-2.17, -12.33, 26.85], [-4.4, -11.08, 27.72], [-4.44, -17.2, 28.13], [-2.19, -14.75, 28.07], [-4.4, -13.46, 28.8], [-0.0, -14.16, 6.55], [-6.7, -12.88, 6.94], [-0.0, -10.37, 7.07], [-0.0, -16.6, 7.41], [-6.7, -15.37, 8.26], [-6.7, -12.44, 9.61], [-0.0, -11.14, 10.38], [-6.7, -8.67, 10.64], [-6.7, -14.83, 10.88], [-8.94, -13.54, 11.63], [-0.0, -10.69, 13.09], [-6.7, -9.4, 13.88], [-6.7, -15.57, 14.09], [-0.0, -13.1, 14.29], [-6.7, -11.81, 15.09], [-6.7, -8.96, 16.55], [-6.7, -16.31, 17.34], [-8.94, -13.84, 17.55], [-6.7, -11.37, 17.75], [-8.94, -10.08, 18.55], [-6.7, -15.87, 20.01], [-8.94, -14.58, 20.8], [-6.7, -12.11, 21.01], [-0.0, -9.64, 21.21], [-8.94, -16.99, 22.01], [-0.0, -14.14, 23.47], [-6.69, -12.87, 24.25], [-8.93, -10.35, 24.45], [-0.02, -16.57, 24.7], [-6.71, -15.32, 25.36], [-6.67, -12.29, 26.85], [-8.89, -11.11, 27.66], [-0.17, -17.28, 28.08], [-6.64, -14.78, 27.96], [-8.86, -13.49, 28.83], [-8.85, -1.56, 43.85], [-0.8, -16.25, 42.76], [-8.84, -1.56, 41.56], [-1.7, -0.7, 40.31], [-7.95, -17.12, 39.11], [-1.69, -0.7, 38.0], [-0.8, -16.26, 36.7], [-8.85, -1.56, 35.58], [-0.69, -16.3, 34.35], [-7.89, -17.2, 32.9], [-1.74, -0.63, 32.05], [-2.8, -2.34, 29.89], [-1.7, -5.02, 43.85], [-2.59, -2.42, 42.76], [-1.69, -5.01, 41.56], [-3.48, -4.16, 40.31], [-0.8, -3.29, 39.11], [-3.48, -4.15, 38.0], [-2.59, -2.43, 36.7], [-1.72, -5.01, 35.61], [-2.64, -2.41, 34.32], [-0.82, -3.29, 33.09], [-3.46, -4.2, 32.05], [-6.01, -4.98, 30.98], [-5.28, -3.29, 43.85], [-6.17, -0.7, 42.76], [-5.27, -3.29, 41.56], [-7.06, -2.43, 40.31], [-4.38, -1.56, 39.11], [-7.06, -2.43, 38.0], [-6.16, -0.7, 36.7], [-5.28, -3.29, 35.59], [-6.21, -0.77, 34.33], [-4.46, -1.61, 32.97], [-6.81, -2.23, 30.9], [-0.68, -3.06, 30.73], [-8.85, -10.2, 43.85], [-0.8, -7.61, 42.76], [-8.84, -10.2, 41.56], [-1.7, -9.34, 40.31], [-7.95, -8.48, 39.11], [-1.69, -9.34, 38.0], [-0.8, -7.61, 36.7], [-8.85, -10.21, 35.58], [-0.77, -7.56, 34.4], [-7.93, -8.41, 33.18], [-1.74, -9.32, 32.08], [-4.39, -10.33, 30.63], [-3.49, -8.48, 43.85], [-4.38, -5.88, 42.76], [-3.48, -8.47, 41.56], [-5.27, -7.62, 40.31], [-2.59, -6.75, 39.11], [-5.27, -7.61, 38.0], [-4.38, -5.88, 36.7], [-3.49, -8.48, 35.59], [-4.42, -5.9, 34.37], [-2.56, -6.72, 33.21], [-5.28, -7.65, 31.93], [-8.03, -8.62, 30.93], [-7.06, -6.75, 43.85], [-7.95, -4.15, 42.76], [-7.05, -6.74, 41.56], [-8.84, -5.89, 40.31], [-6.16, -5.02, 39.11], [-8.84, -5.88, 38.0], [-7.95, -4.15, 36.7], [-7.06, -6.75, 35.63], [-8.02, -4.13, 34.39], [-6.27, -5.03, 33.22], [-8.82, -5.9, 31.11], [-2.68, -6.76, 30.93], [-1.7, -13.66, 43.85], [-2.59, -11.07, 42.76], [-1.69, -13.66, 41.56], [-3.48, -12.8, 40.31], [-0.8, -11.94, 39.11], [-3.48, -12.8, 38.0], [-2.59, -11.07, 36.7], [-1.67, -13.66, 35.6], [-2.63, -11.06, 34.38], [-0.8, -11.9, 33.18], [-3.44, -12.8, 32.05], [-6.18, -13.77, 30.87], [-5.28, -11.93, 43.85], [-6.17, -9.34, 42.76], [-5.27, -11.93, 41.56], [-7.06, -11.07, 40.31], [-4.38, -10.21, 39.11], [-7.06, -11.07, 38.0], [-6.16, -9.34, 36.7], [-5.27, -11.93, 35.57], [-6.14, -9.35, 34.37], [-4.39, -10.2, 33.05], [-7.04, -11.12, 31.98], [-0.82, -11.85, 30.85], [-3.49, -17.12, 43.85], [-4.38, -14.52, 42.76], [-3.48, -17.12, 41.56], [-5.27, -16.26, 40.31], [-2.59, -15.39, 39.11], [-5.27, -16.26, 38.0], [-4.38, -14.53, 36.7], [-3.47, -17.13, 35.57], [-4.28, -14.51, 34.41], [-2.48, -15.35, 33.17], [-5.1, -16.2, 32.2], [-7.1, -15.88, 30.14], [-7.06, -15.39, 43.85], [-7.95, -12.8, 42.76], [-7.05, -15.39, 41.56], [-8.84, -14.53, 40.31], [-6.16, -13.66, 39.11], [-8.84, -14.53, 38.0], [-7.95, -12.8, 36.7], [-7.03, -15.41, 35.54], [-7.95, -12.79, 34.38], [-6.1, -13.65, 33.22], [-8.85, -14.48, 32.07], [-2.51, -15.38, 30.72]], "relaxed_positions_A": [[-6.7, -5.52, 6.55], [-4.47, -4.24, 6.94], [-6.7, -1.72, 7.07], [-6.7, -7.96, 7.41], [-4.47, -6.72, 8.26], [-4.47, -3.8, 9.61], [-6.7, -2.49, 10.38], [-4.47, -0.03, 10.64], [-4.47, -6.19, 10.88], [-6.7, -4.9, 11.63], [-6.7, -2.05, 13.09], [-4.47, -0.76, 13.88], [-4.47, -6.93, 14.09], [-6.7, -4.46, 14.29], [-4.47, -3.17, 15.09], [-4.47, -0.32, 16.55], [-4.47, -7.67, 17.34], [-6.7, -5.2, 17.55], [-4.47, -2.73, 17.75], [-6.7, -1.43, 18.55], [-4.47, -7.23, 20.01], [-6.7, -5.94, 20.8], [-4.47, -3.46, 21.01], [-6.7, -0.99, 21.21], [-6.7, -8.35, 22.01], [-6.7, -5.49, 23.47], [-4.48, -4.18, 24.21], [-6.71, -1.71, 24.51], [-6.71, -7.9, 24.68], [-4.45, -6.64, 25.39], [-4.51, -3.76, 26.83], [-6.72, -2.39, 27.9], [-6.6, -8.67, 28.06], [-4.44, -6.17, 27.96], [-6.68, -4.95, 28.51], [-2.24, -5.52, 6.55], [-0.0, -4.24, 6.94], [-2.24, -1.72, 7.07], [-2.24, -7.96, 7.41], [-0.0, -6.72, 8.26], [-0.0, -3.8, 9.61], [-2.24, -2.49, 10.38], [-0.0, -0.03, 10.64], [-0.0, -6.19, 10.88], [-2.23, -4.9, 11.63], [-2.23, -2.05, 13.09], [-8.94, -0.76, 13.88], [-8.94, -6.93, 14.09], [-2.23, -4.46, 14.29], [-8.94, -3.17, 15.09], [0.0, -0.32, 16.55], [-8.94, -7.67, 17.34], [-2.23, -5.2, 17.55], [0.0, -2.73, 17.75], [-2.23, -1.43, 18.55], [0.0, -7.23, 20.01], [-2.23, -5.94, 20.8], [-8.94, -3.46, 21.01], [-2.23, -0.99, 21.21], [-2.23, -8.35, 22.01], [-2.23, -5.49, 23.47], [-8.93, -4.19, 24.27], [-2.25, -1.7, 24.41], [-2.22, -7.91, 24.69], [-0.01, -6.63, 25.47], [-8.93, -3.71, 26.9], [-2.29, -2.46, 27.52], [-2.19, -8.71, 28.24], [-0.03, -6.11, 28.13], [-2.32, -4.9, 28.87], [-4.47, -14.16, 6.55], [-2.23, -12.88, 6.94], [-4.47, -10.37, 7.07], [-4.47, -16.6, 7.41], [-2.24, -15.37, 8.26], [-2.23, -12.44, 9.61], [-4.47, -11.14, 10.38], [-2.24, -8.67, 10.64], [-2.24, -14.83, 10.88], [-4.47, -13.54, 11.63], [-4.47, -10.69, 13.09], [-2.23, -9.4, 13.88], [-2.23, -15.57, 14.09], [-4.47, -13.1, 14.29], [-2.23, -11.81, 15.09], [-2.23, -8.96, 16.55], [-2.23, -16.31, 17.34], [-4.47, -13.84, 17.55], [-2.23, -11.37, 17.75], [-4.47, -10.08, 18.55], [-2.23, -15.87, 20.01], [-4.47, -14.58, 20.8], [-2.23, -12.11, 21.01], [-4.47, -9.64, 21.21], [-4.47, -16.99, 22.01], [-4.47, -14.14, 23.47], [-2.23, -12.85, 24.23], [-4.45, -10.35, 24.47], [-4.47, -16.57, 24.69], [-2.25, -15.27, 25.42], [-2.17, -12.32, 26.86], [-4.43, -11.1, 27.67], [-4.45, -17.19, 28.15], [-2.2, -14.74, 28.06], [-4.42, -13.47, 28.79], [-0.0, -14.16, 6.55], [-6.7, -12.88, 6.94], [-0.0, -10.37, 7.07], [-0.0, -16.6, 7.41], [-6.7, -15.37, 8.26], [-6.7, -12.44, 9.61], [-0.0, -11.14, 10.38], [-6.7, -8.67, 10.64], [-6.7, -14.83, 10.88], [-8.94, -13.54, 11.63], [0.0, -10.69, 13.09], [-6.7, -9.4, 13.88], [-6.7, -15.57, 14.09], [0.0, -13.1, 14.29], [-6.7, -11.81, 15.09], [-6.7, -8.96, 16.55], [-6.7, -16.31, 17.34], [-8.94, -13.84, 17.55], [-6.7, -11.37, 17.75], [-8.94, -10.08, 18.55], [-6.7, -15.87, 20.01], [-8.94, -14.58, 20.8], [-6.7, -12.11, 21.01], [0.0, -9.64, 21.21], [-8.94, -16.99, 22.01], [0.0, -14.14, 23.47], [-6.7, -12.87, 24.25], [-8.93, -10.35, 24.47], [-0.03, -16.57, 24.69], [-6.72, -15.33, 25.34], [-6.69, -12.29, 26.85], [-8.9, -11.08, 27.68], [-0.18, -17.27, 28.15], [-6.66, -14.78, 27.92], [-8.87, -13.48, 28.85], [-8.84, -1.55, 43.88], [-0.79, -16.24, 42.79], [-8.83, -1.54, 41.59], [-1.68, -0.69, 40.35], [-7.94, -17.11, 39.14], [-1.68, -0.68, 38.03], [-0.79, -16.24, 36.73], [-8.86, -1.54, 35.59], [-0.66, -16.3, 34.34], [-7.89, -17.24, 32.89], [-1.73, -0.63, 32.09], [-2.71, -2.28, 29.87], [-1.69, -5.0, 43.88], [-2.58, -2.41, 42.79], [-1.68, -5.0, 41.59], [-3.47, -4.14, 40.35], [-0.79, -3.28, 39.14], [-3.47, -4.14, 38.03], [-2.58, -2.41, 36.73], [-1.73, -4.99, 35.6], [-2.62, -2.4, 34.33], [-0.81, -3.26, 33.1], [-3.43, -4.16, 32.07], [-5.96, -5.0, 30.98], [-5.27, -3.27, 43.88], [-6.15, -0.68, 42.79], [-5.26, -3.27, 41.59], [-7.05, -2.41, 40.35], [-4.36, -1.55, 39.14], [-7.04, -2.41, 38.03], [-6.15, -0.68, 36.73], [-5.26, -3.27, 35.61], [-6.21, -0.77, 34.33], [-4.44, -1.6, 33.01], [-6.79, -2.26, 30.97], [-0.65, -3.09, 30.75], [-8.84, -10.19, 43.88], [-0.79, -7.59, 42.79], [-8.83, -10.19, 41.59], [-1.68, -9.33, 40.35], [-7.94, -8.46, 39.14], [-1.68, -9.33, 38.03], [-0.79, -7.6, 36.73], [-8.83, -10.19, 35.58], [-0.76, -7.52, 34.41], [-7.93, -8.35, 33.16], [-1.74, -9.3, 32.16], [-4.39, -10.27, 30.75], [-3.48, -8.46, 43.88], [-4.37, -5.87, 42.79], [-3.47, -8.46, 41.59], [-5.26, -7.6, 40.35], [-2.58, -6.73, 39.14], [-5.26, -7.6, 38.03], [-4.37, -5.87, 36.73], [-3.48, -8.46, 35.6], [-4.44, -5.86, 34.39], [-2.55, -6.66, 33.23], [-5.27, -7.61, 32.04], [-8.07, -8.69, 30.92], [-7.05, -6.73, 43.88], [-7.94, -4.14, 42.79], [-7.04, -6.73, 41.59], [-8.83, -5.87, 40.35], [-6.15, -5.01, 39.14], [-8.83, -5.87, 38.03], [-7.94, -4.14, 36.73], [-7.04, -6.72, 35.61], [-8.03, -4.11, 34.4], [-6.26, -4.95, 33.21], [-8.82, -5.95, 31.14], [-2.71, -6.75, 30.95], [-1.69, -13.65, 43.88], [-2.58, -11.05, 42.79], [-1.68, -13.64, 41.59], [-3.47, -12.79, 40.35], [-0.79, -11.92, 39.14], [-3.47, -12.78, 38.03], [-2.58, -11.05, 36.73], [-1.66, -13.65, 35.61], [-2.61, -11.05, 34.38], [-0.77, -11.88, 33.17], [-3.43, -12.79, 32.1], [-6.15, -13.71, 30.94], [-5.27, -11.92, 43.88], [-6.15, -9.32, 42.79], [-5.26, -11.91, 41.59], [-7.05, -11.06, 40.35], [-4.36, -10.19, 39.14], [-7.04, -11.05, 38.03], [-6.15, -9.33, 36.73], [-5.26, -11.91, 35.59], [-6.16, -9.33, 34.37], [-4.37, -10.18, 33.11], [-7.02, -11.1, 32.08], [-0.79, -11.79, 30.83], [-3.48, -17.1, 43.88], [-4.37, -14.51, 42.79], [-3.47, -17.1, 41.59], [-5.26, -16.24, 40.35], [-2.58, -15.38, 39.14], [-5.26, -16.24, 38.03], [-4.37, -14.51, 36.73], [-3.47, -17.13, 35.58], [-4.25, -14.52, 34.43], [-2.46, -15.35, 33.18], [-5.09, -16.18, 32.23], [-7.06, -15.8, 30.15], [-7.05, -15.37, 43.88], [-7.94, -12.78, 42.79], [-7.04, -15.37, 41.59], [-8.83, -14.51, 40.35], [-6.15, -13.65, 39.14], [-8.83, -14.51, 38.03], [-7.94, -12.78, 36.73], [-7.04, -15.4, 35.56], [-7.94, -12.77, 34.4], [-6.08, -13.65, 33.26], [-8.83, -14.46, 32.12], [-2.49, -15.36, 30.74]], "largest_force_eV_per_A": 0.036}, "notes_on_the_results": {"warnings": ["The joined cell has rearranged, moving an atom of Si in YSi₂ by 2.0 Å, and another search could end elsewhere."]}, "run_times": ["structure search with the learned potential PET-MAD and D3 (260 atoms): 290 s on 16 vCPUs (Intel Xeon).", "r²SCAN+rVV10 potentials and edges of a bulk crystal in our DFT code (5 atoms): 4 s on 16 vCPUs (AMD EPYC).", "HSE06 band edges of a bulk crystal in our DFT code (5 atoms): 6 s on 16 vCPUs (AMD EPYC).", "r²SCAN+rVV10 relaxation of a slab in our DFT code, 3 runs (120 to 260 atoms): 191 to 1,431 s each on 16 vCPUs (AMD EPYC, Intel Xeon).", "r²SCAN+rVV10 single point of a slab in our DFT code (260 atoms): 535 s on 60 vCPUs (Intel Xeon).", "r²SCAN+rVV10 single point of a slab in our DFT code, 2 runs (120 to 140 atoms): 64 to 228 s each on 16 vCPUs (AMD EPYC)."]}